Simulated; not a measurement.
{"formula": "Zr3Mn2Si3", "space_group": "Cmcm", "property": "Bader charges", "method": {"name": "r²SCAN, with Bader's analysis of the density", "program": "our DFT code", "known_error": "In our tests on over 100 crystals, our DFT code's and VASP's mean charges of an element differed by 0.01 e in the median, and by about 0.3 e at most, in perchlorates, where our DFT code's match a calculation with all the electrons."}, "notes": ["Sites are numbered by element in the order of the structure's list, and are given only where an element's atoms differ by 0.05 e or more.", "A Bader charge is not an oxidation state: in a salt it's usually smaller, and in an alloy it also counts how the atoms share the space.", "Our own script averages the atoms' charges, and gives any maximum of the density on a bond between two like atoms of a non-metal or metalloid to those atoms.", "Electrons between the atoms, as in an electride, count as an atom's unless the density has a maximum there.", "The remaining notes are on the crystal's structure and ground state.", "r²SCAN can give a metal moments that are too large, or that the real one lacks, and can choose the wrong order."], "values": {"mean_charges_e": {"Zr": 1.38, "Mn": 0.04, "Si": -1.41}, "charges_of_unlike_sites_e": {"Si1": -1.72, "Si2": -1.25}, "mean_basin_volumes_Å3": {"Zr": 15.3, "Mn": 13.7, "Si": 20.0}}, "structure": {"cell": {"a": 3.857, "b": 10.567, "c": 13.079}, "sites": [["Zr", "4c", 0, 0.1375, 0.25], ["Zr", "8f", 0, 0.4295, 0.1149], ["Mn", "8f", 0, 0.2786, 0.5813], ["Si", "4c", 0, 0.8374, 0.25], ["Si", "8f", 0, 0.1005, 0.041]], "relaxed_in": "r²SCAN", "starting_structure": "a guess, made by putting other elements into another crystal's structure, and relaxing or resizing it with learned potentials"}, "ground_state": {"method": "r²SCAN", "program": "our DFT code", "energy_above_hull_meV_per_atom": 44, "magnetic_order": "antiferromagnetic"}, "run_times": {"this_property": ["Our DFT code, r²SCAN single point with Bader charges (32 atoms, 192 k-points, spin-polarised): 1.8 min on 16 vCPUs (AMD EPYC)."]}}